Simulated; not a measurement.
{"material": "Fd-3m Pd₁₃Te₃(111) on P6₃mc BeO(10-10)", "family": "metals on semiconductors and insulators", "design": {"substrate": "BeO", "film": "Pd13Te3", "fit": 1}, "method": "One abrupt interface between two stoichiometric slabs in vacuum, at 0 K, with the film strained to the substrate. Indices are on the axes of each space group's standard setting. Each crystal was relaxed beforehand in r²SCAN+rVV10 in VASP. The learned potential PET-MAD ranked its faces and endings, and with D3 chose the arrangement, and but for magnetic metals and some other magnets set the film's thinning and inner displacements and each slab's far face, which DFT holds as they are. r²SCAN+rVV10 in our DFT code (PAW, 480 eV, dipole correction) relaxed up to 6 Å on each side of the interface, and the same atoms of each slab alone, for up to three pairs of endings. The values are those of the pair with the highest work of separation less the cost of its two cuts, which is the potential's less what the bare slabs gain in DFT. Band edges are those of the unstrained bulk crystals in HSE06, plus any spin–orbit shift from r²SCAN in VASP, lined up by the atoms' potentials in each slab's middle, and followed to the interface along any field there.", "check_against_measurements": {"summary": "The barriers were compared with published measurements on 249 pairs, whatever face was measured and with a pair's two barriers related by its measured gap, and were 0.45 eV off for electrons and 0.53 for holes (root mean square), with the largest misses on wide gaps. Their differences between two substrates under one metal beat predicting none, though for electrons only narrowly without the gaps of over 5 eV, but those between two metals on one substrate didn't: they were 0.44 eV off against 0.38, though 70% of those measured at 0.2 eV or more had the right sign. The works were compared with those of 62 pairs, mostly from liquid drops on ceramics or glass and then raised by 28% (the median by which the solid metals' calculated surface energies exceed their liquids' measured surface tensions), and were 0.76 J/m² too high on average, most of all on nitrides, SiC and diamond, and their differences were worse than predicting none (1.04 against 0.54 J/m²). The dipole is unchecked. Where two metals' barriers were calculated to differ by 0.65 eV or more, the measured difference was typically a third of that, so a ranking of metals is the calculation's, and may not hold in real contacts. The 25 electron barriers that were calculated at 0.6 eV or less, with 1.5 eV or more for holes, were 0.5 eV too low on average. About a fifth of the library was added after this comparison: most of its magnets, ordered alloys and semimetals, every crystal of over 24 atoms, and those with Pr, Nd or a noble gas. Eleven electron barriers with those metals, seven of them Cr's, were then 0.77 eV off, or 0.43 without Cr on BN, which was 2.2 eV too low. Three more were stopped unfinished.", "properties": {"electron barrier": {"bar": "missed, with an error in a change of substrate of 0.63 eV, against a bar of 0.40 and 1.31 for predicting no change", "least_change_taken_as_resolved": "0.65 eV"}, "hole barrier": {"bar": "missed, with an error in a change of substrate of 0.80 eV, against a bar of 0.40 and 1.71 for predicting no change", "least_change_taken_as_resolved": "0.8 eV"}}, "failed": {"a barrier's change between two metals on one substrate": "an error of 0.44 eV, against a bar of 0.40 and 0.38 for predicting no change", "work of separation": "an error in a change of 1.04 J/m², against a bar of 0.45 and 0.54 for predicting no change"}}, "known_limit": "Against measurements of liquid metals on crystals with a gap, this method's works of separation did worse than predicting no change. They are those of ideal, clean faces, and can be many times the measured ones, above all on diamond, SiC and nitrides.", "warnings": ["Only those faces of Pd₁₃Te₃ that have small cells were tried, so it may have one of lower energy.", "Nothing tests how far the two crystals would react in time, or whether this interface could be grown. Other faces, endings or oxygen contents can give very different values."], "substrate": {"formula": "BeO", "space_group": "P6_3mc", "lattice_lengths_A": [2.689, 2.689, 4.366], "face": "(10-10)", "cells_in_the_ending": 1, "outer_planes_before_relaxing": "BeO, BeO at 0.8 Å, BeO at 2.3 Å", "on_the_relaxed_bare_face": "each element's outermost atom lies at a depth of 0.0 Å for O and 0.2 Å for Be", "hse06_gap_eV": 9.59, "r2scan_rvv10_gap_without_spin_orbit_coupling_eV": 8.51, "spin_orbit_coupling_included": false, "bare_ionisation_energy_eV": 8.48, "bare_electron_affinity_eV": -1.11}, "film": {"formula": "Pd13Te3", "space_group": "Fd-3m", "lattice_lengths_A": [12.745, 12.745, 12.745], "face": "(111)", "cells_in_the_ending": 1, "outer_planes_before_relaxing": "Pd₄, Pd₃Te at 0.8 Å, Pd₃Te at 1.8 Å, Pd₃Te at 2.8 Å", "on_the_relaxed_bare_face": "each element's outermost atom lies at a depth of 0.0 Å for Pd and 0.6 Å for Te", "note": "The lattice lengths are the unstrained crystal's, and the bare levels the strained film's.", "bare_work_function_eV": 4.68}, "fit": "1 cell of Pd₁₃Te₃(111) on 6 of BeO(10-10), with [1-10] along [0001], in 70.4 Å² and 232 atoms; the film is strained by +3.4% and −3.1% in the plane and +0.2% along its normal", "values": {"electron_barrier_eV": 5.51, "hole_barrier_eV": 4.09, "work_of_separation_J_per_m2": 0.94, "shortest_distance_across_A": 2.25, "interface_dipole_eV": 0.29}, "standard_errors": {"electron_barrier_eV": 0.06, "hole_barrier_eV": 0.06, "interface_dipole_eV": 0.07, "shortest_distance_across_A": 0.09}, "definitions": {"electron_barrier_eV": "The substrate's conduction edge less the Fermi level.", "hole_barrier_eV": "The Fermi level less the substrate's valence edge.", "work_of_separation_J_per_m2": "The energy to part the interface into two relaxed slabs, with the film still strained.", "shortest_distance_across_A": "The shortest distance between an atom of the substrate and one of the film.", "interface_dipole_eV": "How far joining raises the film's levels against the substrate's, from where a common vacuum level puts them.", "standard_errors": "Rough allowances for tied endings, a field in a slab, charge in r²SCAN's bands or a semimetal's gap on the k-mesh. They aren't statistical, and leave out the method's own error."}, "search": ["the learned potential PET-MAD, with D3's dispersion, relaxed 30 placings of 3 pairs of endings, and has a work of separation of 1.21 J/m² for this one", "BeO ends, before relaxing and in one cell of its face, in BeO, BeO at 0.8 Å, BeO at 2.3 Å", "Pd₁₃Te₃ ends, before relaxing and in one cell of its face, in Pd₄, Pd₃Te at 0.8 Å, Pd₃Te at 1.8 Å, Pd₃Te at 2.8 Å"], "other_endings": ["in the same DFT with Pd₁₃Te₃ ending in Pd, Pd₄ at 1.0 Å, Pd₃Te at 1.8 Å, Pd₃Te at 2.8 Å (the cut goes through a plane of Pd₄, and leaves it partly filled, with Pd), which ranks 0.03 J/m² behind: electron barrier 5.39 eV, hole barrier 4.21 eV, dipole +0.42 eV and work of separation 0.95 J/m², with a bare work function of 4.69 eV for Pd₁₃Te₃ and Pd–O nearest across (its joined cell's furthest atom, of Pd, moved 0.78 Å)", "in the same DFT with Pd₁₃Te₃ ending in Pd₄, PdTe₃ at 0.9 Å, Pd₄ at 1.8 Å, Pd₄ at 2.9 Å, which ranks 0.20 J/m² behind: electron barrier 5.53 eV, hole barrier 4.06 eV, dipole +0.19 eV and work of separation 0.74 J/m², with a bare work function of 4.61 eV for Pd₁₃Te₃ and Pd–O nearest across (its joined cell's furthest atom, of Pd, moved 0.64 Å)", "another pair of endings ties with the first, in this ranking or in the potential's alone, so its values could have come first"], "bonding": "shortest distance across 2.25 Å (Pd–O, the film's atom first); contacts within 1.17 times their covalent radii and 0.7 Å of both atoms' shortest: Pd–O 2.8 per nm² at 2.25–2.30 Å, Pd–Be 5.7 per nm² at 2.47–2.64 Å", "structure": {"cell_A": [[0.0, 8.732, 0.0], [-8.066, -4.366, 0.0], [0.0, 0.0, 43.2]], "symbols": "Be O Be O Be O Be O Be O Be O Be O Be O Be O Be O Be O Be O Be O Be O Be O Be O Be O Be O Be O Be O Be O Be O Be O Be O Be O Be O Be O Be O Be O Be O Be O Be O Be O Be O Be O Be O Be O Be O Be O Be O Be O Be O Be O Be O Be O Be O Be O Be O Be O Be O Be O Be O Be O Be O Be O Be O Be O Be O Be O Be O Be O Be O Be O Be O Be O Be O Be O Be O Be O Be O Be O Be O Be O Be O Be O Be O Be O Be O Be O Be O Be O Be O Be O Be O Pd Pd Pd Pd Pd Te Te Te Pd Pd Pd Pd Pd Pd Pd Pd Pd Pd Pd Te Pd Pd Pd Te Te Pd Pd Pd Pd Pd Pd Pd Pd Pd Pd Pd Pd Te Te Te Pd Pd Pd Pd Pd Pd Pd Pd Pd Pd Pd Te Pd Pd Pd Te Te Pd Pd Pd Pd Pd Pd Pd", "substrate_atoms": 168, "positions_from_the_learned_potential_A": [[-2.69, 4.23, 6.9], [-2.69, 2.74, 6.67], [-4.03, 2.2, 7.31], [-4.04, 0.54, 7.37], [-4.03, 4.35, 9.0], [-4.03, 2.72, 8.97], [-2.69, 2.19, 9.72], [-2.69, 0.54, 9.72], [-2.69, 4.37, 11.28], [-2.69, 2.72, 11.28], [-4.03, 2.18, 12.05], [-4.03, 0.53, 12.05], [-4.03, 4.37, 13.61], [-4.03, 2.72, 13.61], [-2.69, 2.18, 14.38], [-2.69, 0.53, 14.38], [-2.69, 4.37, 15.94], [-2.69, 2.72, 15.94], [-4.03, 2.18, 16.71], [-4.03, 0.53, 16.71], [-4.04, 4.37, 18.25], [-4.04, 2.72, 18.27], [-5.38, 2.17, 18.99], [-5.38, 0.54, 19.03], [-2.7, 4.39, 20.6], [-2.69, 2.74, 20.59], [-4.03, 2.09, 21.16], [-4.03, 0.57, 21.31], [-2.69, -0.14, 6.9], [-2.69, 7.11, 6.67], [-4.03, -2.17, 7.31], [-4.04, 4.9, 7.37], [-4.03, -0.02, 9.0], [-4.03, -1.64, 8.97], [-2.69, 6.56, 9.72], [-2.69, 4.9, 9.72], [-2.69, -0.0, 11.28], [-2.69, 7.08, 11.28], [-4.03, 6.55, 12.05], [-4.03, 4.9, 12.05], [-4.03, -0.0, 13.61], [-4.03, -1.65, 13.61], [-2.69, 6.55, 14.38], [-2.69, 4.9, 14.38], [-2.69, -0.0, 15.94], [-2.69, 7.08, 15.94], [-4.03, 6.55, 16.71], [-4.03, 4.9, 16.71], [-4.04, 0.01, 18.26], [-4.04, -1.64, 18.27], [-5.38, -2.2, 19.0], [-5.38, 4.91, 19.03], [-2.7, 0.02, 20.62], [-2.7, 7.11, 20.6], [-4.04, 6.44, 21.14], [-4.03, 4.93, 21.28], [-0.0, 4.23, 6.9], [-0.0, 2.74, 6.67], [-1.35, 2.2, 7.31], [-1.35, 0.54, 7.37], [-1.34, 4.35, 9.0], [-1.35, 2.72, 8.97], [-0.0, 2.19, 9.72], [-0.0, 0.54, 9.72], [-0.0, 4.37, 11.28], [-0.0, 2.72, 11.28], [-1.34, 2.18, 12.05], [-1.34, 0.53, 12.05], [-1.34, 4.37, 13.61], [-1.34, 2.72, 13.61], [-0.0, 2.18, 14.38], [-0.0, 0.53, 14.38], [-0.0, 4.37, 15.94], [-0.0, 2.72, 15.94], [-1.34, 2.18, 16.71], [-1.34, 0.53, 16.71], [-1.34, 4.37, 18.25], [-1.34, 2.72, 18.27], [-2.69, 2.17, 18.98], [-2.69, 0.54, 19.02], [-0.01, 4.38, 20.62], [-8.05, -1.64, 20.62], [-1.34, 2.08, 21.09], [-1.36, 0.57, 21.31], [-0.0, 8.59, 6.9], [-0.0, 7.11, 6.67], [-1.35, 6.56, 7.31], [-1.35, 4.9, 7.37], [-1.34, -0.02, 9.0], [-1.35, 7.09, 8.97], [-0.0, 6.56, 9.72], [-0.0, 4.9, 9.72], [-0.0, 8.73, 11.28], [-0.0, 7.08, 11.28], [-1.34, 6.55, 12.05], [-1.34, 4.9, 12.05], [-1.34, -0.0, 13.61], [-1.34, 7.08, 13.61], [-0.0, 6.55, 14.38], [-0.0, 4.9, 14.38], [-0.0, 8.73, 15.94], [-0.0, 7.08, 15.94], [-1.34, 6.55, 16.71], [-1.34, 4.9, 16.71], [-1.34, 0.01, 18.26], [-1.34, 7.09, 18.28], [-2.69, 6.54, 18.98], [-2.69, 4.91, 19.01], [-0.0, 0.01, 20.65], [-8.05, 2.73, 20.63], [-1.35, 6.48, 21.13], [-1.36, 4.96, 21.28], [-5.38, -0.14, 6.9], [-5.38, -1.62, 6.67], [-6.72, -2.17, 7.31], [-6.72, 4.9, 7.37], [-6.72, -0.02, 9.0], [-6.72, -1.64, 8.97], [-5.38, -2.17, 9.72], [-5.38, 4.9, 9.72], [-5.38, -0.0, 11.28], [-5.38, -1.65, 11.28], [-6.72, -2.18, 12.05], [-6.72, 4.9, 12.05], [-6.72, -0.0, 13.61], [-6.72, -1.65, 13.61], [-5.38, -2.18, 14.38], [-5.38, 4.9, 14.38], [-5.38, -0.0, 15.94], [-5.38, -1.65, 15.94], [-6.72, -2.18, 16.71], [-6.72, 4.9, 16.71], [-6.72, 0.01, 18.26], [-6.72, -1.65, 18.27], [-8.05, -2.2, 19.0], [-8.06, -3.83, 19.04], [-5.36, 0.01, 20.63], [-5.38, -1.64, 20.62], [-6.71, -2.27, 21.24], [-6.71, 4.91, 21.34], [-5.38, 4.23, 6.9], [-5.38, 2.74, 6.67], [-6.72, 2.2, 7.31], [-6.72, 0.54, 7.37], [-6.72, 4.35, 9.0], [-6.72, 2.72, 8.97], [-5.38, 2.19, 9.72], [-5.38, 0.54, 9.72], [-5.38, 4.37, 11.28], [-5.38, 2.72, 11.28], [-6.72, 2.18, 12.05], [-6.72, 0.53, 12.05], [-6.72, 4.37, 13.61], [-6.72, 2.72, 13.61], [-5.38, 2.18, 14.38], [-5.38, 0.53, 14.38], [-5.38, 4.37, 15.94], [-5.38, 2.72, 15.94], [-6.72, 2.18, 16.71], [-6.72, 0.53, 16.71], [-6.72, 4.37, 18.26], [-6.72, 2.72, 18.27], [-8.06, 2.17, 19.0], [-8.06, 0.54, 19.03], [-5.36, 4.38, 20.62], [-5.38, 2.72, 20.62], [-6.72, 2.09, 21.21], [-6.72, 0.55, 21.33], [-5.76, 3.75, 36.52], [-1.62, 5.9, 36.52], [-1.63, 1.61, 36.53], [-5.66, -0.62, 36.51], [-3.01, -0.61, 35.76], [-7.09, -2.76, 36.02], [-3.09, 3.76, 36.04], [-7.09, 1.53, 36.02], [-4.47, 1.65, 35.17], [-4.47, 5.86, 35.16], [-0.29, 8.12, 35.18], [-0.46, 3.75, 34.99], [-1.88, 6.12, 33.92], [-5.61, -0.61, 33.9], [-1.87, 1.39, 33.93], [-5.83, 3.75, 33.84], [-7.27, 1.47, 33.36], [-7.27, -2.7, 33.36], [-3.11, 3.75, 33.35], [-3.2, -0.61, 33.15], [-4.6, 1.58, 32.25], [-0.53, 8.12, 32.26], [-4.6, 5.93, 32.25], [-0.56, 3.75, 32.27], [-5.98, 3.75, 31.33], [-1.91, 1.69, 31.24], [-1.92, 5.82, 31.24], [-6.14, -0.61, 31.25], [-3.3, -0.61, 30.66], [-7.26, -2.98, 30.5], [-3.57, 3.74, 30.5], [-7.28, 1.76, 30.5], [-0.6, 3.75, 29.49], [-4.59, 1.45, 29.39], [-4.59, 6.05, 29.4], [-0.76, 8.12, 29.4], [-6.01, 3.75, 28.57], [-1.98, 5.94, 28.57], [-6.01, -0.61, 28.57], [-1.98, 1.57, 28.57], [-7.48, -2.69, 27.76], [-7.46, 1.47, 27.77], [-3.27, 3.75, 27.75], [-3.44, -0.61, 27.55], [-4.85, 1.72, 26.71], [-0.56, 8.12, 26.67], [-4.95, 5.68, 26.67], [-0.73, 3.79, 26.6], [-2.19, 1.5, 25.99], [-2.29, 6.04, 25.99], [-6.05, -0.62, 25.92], [-6.24, 3.63, 25.79], [-7.54, -2.77, 24.88], [-3.64, 3.73, 24.84], [-7.68, 1.56, 24.84], [-3.49, -0.6, 24.73], [-1.01, 3.58, 24.12], [-4.89, -2.6, 23.95], [-5.03, 1.46, 23.99], [-0.98, 8.13, 23.96], [-6.38, 3.94, 23.33], [-2.19, 5.73, 23.39], [-6.65, -0.59, 23.29], [-2.39, 1.63, 23.3]], "relaxed_positions_A": [[-2.69, 4.23, 6.9], [-2.69, 2.74, 6.67], [-4.03, 2.2, 7.31], [-4.04, 0.54, 7.37], [-4.03, 4.35, 9.0], [-4.03, 2.72, 8.97], [-2.69, 2.19, 9.72], [-2.69, 0.54, 9.72], [-2.69, 4.37, 11.28], [-2.69, 2.72, 11.28], [-4.03, 2.18, 12.05], [-4.03, 0.53, 12.05], [-4.03, 4.37, 13.61], [-4.03, 2.72, 13.61], [-2.69, 2.18, 14.38], [-2.69, 0.53, 14.38], [-2.69, 4.37, 15.94], [-2.69, 2.72, 15.94], [-4.03, 2.18, 16.71], [-4.03, 0.53, 16.71], [-4.04, 4.37, 18.27], [-4.04, 2.72, 18.26], [-5.38, 2.17, 19.02], [-5.38, 0.53, 19.03], [-2.7, 4.39, 20.63], [-2.69, 2.74, 20.58], [-4.03, 2.1, 21.2], [-4.03, 0.58, 21.29], [-2.69, -0.14, 6.9], [-2.69, 7.11, 6.67], [-4.03, -2.17, 7.31], [-4.04, 4.9, 7.37], [-4.03, -0.02, 9.0], [-4.03, -1.64, 8.97], [-2.69, 6.56, 9.72], [-2.69, 4.9, 9.72], [-2.69, -0.0, 11.28], [-2.69, 7.08, 11.28], [-4.03, 6.55, 12.05], [-4.03, 4.9, 12.05], [-4.03, -0.0, 13.61], [-4.03, -1.65, 13.61], [-2.69, 6.55, 14.38], [-2.69, 4.9, 14.38], [-2.69, -0.0, 15.94], [-2.69, 7.08, 15.94], [-4.03, 6.55, 16.71], [-4.03, 4.9, 16.71], [-4.04, 0.0, 18.27], [-4.04, -1.65, 18.27], [-5.38, -2.19, 19.03], [-5.39, 4.9, 19.03], [-2.7, 0.01, 20.63], [-2.7, 7.1, 20.61], [-4.03, 6.45, 21.21], [-4.03, 4.93, 21.28], [-0.0, 4.23, 6.9], [-0.0, 2.74, 6.67], [-1.35, 2.2, 7.31], [-1.35, 0.54, 7.37], [-1.34, 4.35, 9.0], [-1.35, 2.72, 8.97], [-0.0, 2.19, 9.72], [0.0, 0.54, 9.72], [0.0, 4.37, 11.28], [0.0, 2.72, 11.28], [-1.34, 2.18, 12.05], [-1.34, 0.53, 12.05], [-1.34, 4.37, 13.61], [-1.34, 2.72, 13.61], [0.0, 2.18, 14.38], [0.0, 0.53, 14.38], [0.0, 4.37, 15.94], [0.0, 2.72, 15.94], [-1.34, 2.18, 16.71], [-1.34, 0.53, 16.71], [-1.34, 4.37, 18.27], [-1.34, 2.72, 18.27], [-2.69, 2.17, 19.0], [-2.69, 0.54, 19.01], [-0.0, 4.38, 20.65], [-8.06, -1.65, 20.63], [-1.35, 2.1, 21.15], [-1.36, 0.57, 21.29], [-0.0, 8.59, 6.9], [-0.0, 7.11, 6.67], [-1.35, 6.56, 7.31], [-1.35, 4.9, 7.37], [-1.34, -0.02, 9.0], [-1.35, 7.09, 8.97], [-0.0, 6.56, 9.72], [0.0, 4.9, 9.72], [0.0, 8.73, 11.28], [0.0, 7.08, 11.28], [-1.34, 6.55, 12.05], [-1.34, 4.9, 12.05], [-1.34, -0.0, 13.61], [-1.34, 7.08, 13.61], [0.0, 6.55, 14.38], [0.0, 4.9, 14.38], [0.0, 8.73, 15.94], [0.0, 7.08, 15.94], [-1.34, 6.55, 16.71], [-1.34, 4.9, 16.71], [-1.34, 0.01, 18.27], [-1.34, 7.08, 18.27], [-2.69, 6.54, 19.01], [-2.69, 4.91, 19.01], [0.0, 0.01, 20.67], [-8.05, 2.73, 20.64], [-1.35, 6.49, 21.2], [-1.36, 4.95, 21.28], [-5.38, -0.14, 6.9], [-5.38, -1.62, 6.67], [-6.72, -2.17, 7.31], [-6.72, 4.9, 7.37], [-6.72, -0.02, 9.0], [-6.72, -1.64, 8.97], [-5.38, -2.17, 9.72], [-5.38, 4.9, 9.72], [-5.38, -0.0, 11.28], [-5.38, -1.65, 11.28], [-6.72, -2.18, 12.05], [-6.72, 4.9, 12.05], [-6.72, -0.0, 13.61], [-6.72, -1.65, 13.61], [-5.38, -2.18, 14.38], [-5.38, 4.9, 14.38], [-5.38, -0.0, 15.94], [-5.38, -1.65, 15.94], [-6.72, -2.18, 16.71], [-6.72, 4.9, 16.71], [-6.72, 0.01, 18.27], [-6.72, -1.65, 18.27], [-8.05, -2.19, 19.03], [-8.06, -3.83, 19.04], [-5.37, 0.01, 20.65], [-5.38, -1.65, 20.62], [-6.71, -2.25, 21.32], [-6.71, 4.91, 21.36], [-5.38, 4.23, 6.9], [-5.38, 2.74, 6.67], [-6.72, 2.2, 7.31], [-6.72, 0.54, 7.37], [-6.72, 4.35, 9.0], [-6.72, 2.72, 8.97], [-5.38, 2.19, 9.72], [-5.38, 0.54, 9.72], [-5.38, 4.37, 11.28], [-5.38, 2.72, 11.28], [-6.72, 2.18, 12.05], [-6.72, 0.53, 12.05], [-6.72, 4.37, 13.61], [-6.72, 2.72, 13.61], [-5.38, 2.18, 14.38], [-5.38, 0.53, 14.38], [-5.38, 4.37, 15.94], [-5.38, 2.72, 15.94], [-6.72, 2.18, 16.71], [-6.72, 0.53, 16.71], [-6.72, 4.37, 18.27], [-6.72, 2.72, 18.27], [-8.06, 2.17, 19.03], [-8.06, 0.54, 19.04], [-5.37, 4.38, 20.64], [-5.38, 2.72, 20.62], [-6.71, 2.1, 21.27], [-6.72, 0.55, 21.33], [-5.72, 3.8, 36.55], [-1.59, 5.94, 36.56], [-1.59, 1.65, 36.56], [-5.63, -0.57, 36.55], [-2.98, -0.57, 35.8], [-7.05, -2.72, 36.06], [-3.05, 3.8, 36.07], [-7.05, 1.57, 36.06], [-4.44, 1.69, 35.2], [-4.44, 5.9, 35.2], [-0.26, 8.16, 35.22], [-0.43, 3.8, 35.03], [-1.85, 6.16, 33.96], [-5.58, -0.57, 33.93], [-1.84, 1.43, 33.96], [-5.8, 3.79, 33.88], [-7.24, 1.51, 33.39], [-7.24, -2.66, 33.39], [-3.08, 3.79, 33.39], [-3.17, -0.57, 33.19], [-4.56, 1.62, 32.29], [-0.5, 8.16, 32.3], [-4.56, 5.97, 32.29], [-0.53, 3.79, 32.3], [-5.94, 3.79, 31.37], [-1.88, 1.73, 31.27], [-1.88, 5.86, 31.28], [-6.11, -0.57, 31.28], [-3.27, -0.57, 30.69], [-7.23, -2.94, 30.53], [-3.53, 3.79, 30.54], [-7.25, 1.8, 30.53], [-0.57, 3.79, 29.53], [-4.56, 1.49, 29.43], [-4.56, 6.09, 29.43], [-0.72, 8.16, 29.44], [-5.98, 3.79, 28.61], [-1.94, 5.98, 28.61], [-5.98, -0.57, 28.61], [-1.94, 1.61, 28.61], [-7.46, -2.67, 27.81], [-7.41, 1.51, 27.8], [-3.23, 3.79, 27.78], [-3.43, -0.59, 27.57], [-4.81, 1.77, 26.73], [-0.56, 8.14, 26.69], [-4.93, 5.68, 26.68], [-0.68, 3.82, 26.6], [-2.17, 1.51, 26.01], [-2.27, 6.05, 26.02], [-6.02, -0.6, 25.96], [-6.24, 3.64, 25.84], [-7.48, -2.78, 24.97], [-3.66, 3.72, 24.83], [-7.68, 1.58, 24.92], [-3.52, -0.62, 24.78], [-1.04, 3.48, 24.15], [-4.86, -2.6, 23.9], [-5.09, 1.45, 24.01], [-1.01, 8.14, 23.99], [-6.4, 3.89, 23.34], [-2.14, 5.7, 23.42], [-6.68, -0.63, 23.31], [-2.49, 1.61, 23.29]], "largest_force_eV_per_A": 0.053}, "run_times": ["structure search with the learned potential PET-MAD and D3 (232 atoms): 696 s on 16 vCPUs (AMD EPYC).", "r²SCAN+rVV10 potentials and edges of a bulk crystal in our DFT code (4 atoms): 3 s on 16 vCPUs (AMD EPYC).", "HSE06 band edges of a bulk crystal in our DFT code (4 atoms): 4 s on 16 vCPUs (AMD EPYC).", "r²SCAN+rVV10 relaxation of a slab in our DFT code, 7 runs (64 to 232 atoms): 70 to 1,371 s each on 16 vCPUs (Intel Xeon).", "r²SCAN+rVV10 single point of a slab in our DFT code, 7 runs (64 to 232 atoms): 86 to 1,212 s each on 16 vCPUs (Intel Xeon)."]}